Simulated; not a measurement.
{"subject": "Segregation of Na to the Σ5 (310)[001] symmetric tilt boundary of Cu (fcc)", "series": ["Guests at the Σ5 (310)[001] symmetric tilt boundary of Cu (fcc), in which the guest changes", "Na at the grain boundaries of Cu (fcc), in which the boundary changes", "Na at the Σ5 (310)[001] symmetric tilt boundary of fcc metals, in which the host changes"], "method": "Plane-wave PAW r²SCAN, at a cutoff of 450 eV, with no spin–orbit coupling, zero-point energy or entropy. The periodic cell has 160 sites and one guest for every 0.81 nm² of the boundary, 9.1 Å from its images. Its size is fixed, and its second boundary, whose atoms are held, is 11.6 Å away. The learned potential PET-MAD proposed forms at the boundary from 22 starts. r²SCAN relaxed 7 of those forms, mostly the likeliest to be lowest. The perfect crystal, in a cell of 108 sites, was searched likewise. The starts had the guest both on sites and in holes, and an atom that it replaces goes to the perfect crystal. A guest beside a vacancy wasn't tried, and a large one may lie lower there. Relaxations ran to 0.015 eV/Å, looser than the program's default, on 4 k-points with a Gaussian smearing of 0.25 eV. Each energy is a single point on 32 k-points, at a smearing of 0.15 eV, with a search for lower electronic states, extrapolated to no smearing. In those the program solves a few k-points and interpolates to the rest, which isn't its default, and the search's trials take a coarser mesh. The other cells' meshes are about as dense. The other methods are such single points on r²SCAN's lowest structures, scaled to their own volume of Cu: PBEsol (360 eV, lengths × 0.9964) and RPBE (360 eV, lengths × 1.0269). Neighbours are an element's atoms up to 1.25 times as far as its nearest. A segregation energy is a form's energy less that of the guest's lowest form in the perfect crystal, so a negative one means that the boundary binds it. Whether the guest would dissolve or precipitate isn't tested.", "known_errors": "In our tests on 14 cases in metals, twice the area moved the lowest segregation energy by 0.04 eV on average (6% of the mean size, and at most 0.20 eV), and the change in the work of separation by 0.05 eV on average (5% of the mean size, and at most 0.39 eV). Harder searches on other potentials found a form over 0.05 eV lower, in the bulk or at the boundary, in none of 40 random cases, and on the faces in 1 of 40.", "lab_check": "This sort missed its lab check, of segregation energies in metals. Differences between guests' enthalpies in one metal were off by 0.43 eV, or 139% of their measured size. The median of three of our higher-energy boundaries stood for a polycrystal. Ours is the lowest site's energy at 0 K, while a measurement is made hot, and averages over many sites.", "clean_boundary": {"method": "r²SCAN", "crystal": "fcc", "sigma": 5, "disorientation_deg": 36.87, "energy_J_m2": 0.972, "excess_volume_A": 0.33, "work_of_separation_J_m2": 2.82, "roomiest_hole_radius_A": 2.03, "roomiest_hole_radius_in_the_bulk_A": 1.79, "repeat_in_coincidence_cells": 1, "found_by": "A search of 1,189 trials on interatomic potentials, ranked by the learned PET-MAD, varied the grains' slide, the boundary's number of atoms and its repeat, at the crystal's composition. r²SCAN relaxed the lowest candidates, and this is the lowest of those that ended soundly, or the simplest that ties with it."}, "in_the_perfect_crystal": [{"form": "in place of Cu", "r²SCAN": {"site_without_the_guest": {"neighbours": "12 Cu at a mean 2.53 Å", "Voronoi_volume_A3": 11.4}, "guest_to_neighbours_A": {"Cu": [2.61, 2.61, 2.61, 2.61, 2.61, 2.61, 2.61, 2.61, 2.61, 2.61, 2.61, 2.61]}, "guest_Voronoi_volume_A3": 12.5, "largest_move_of_the_host_A": 0.08, "guest_Bader_charge_e": 0.74}}], "at_the_boundary": [{"form": "in place of Cu, on the plane (the roomiest site)", "such_places_per_nm2": 4.95, "r²SCAN": {"site_without_the_guest": {"neighbours": "14 Cu at a mean 2.75 Å", "Voronoi_volume_A3": 14.1}, "guest_to_neighbours_A": {"Cu": [2.72, 2.72, 2.72, 2.72, 2.73, 2.73, 2.89, 2.89, 2.89, 2.89, 2.89, 2.89, 2.95, 2.95]}, "guest_Voronoi_volume_A3": 15.4, "largest_move_of_the_host_A": 0.14, "guest_Bader_charge_e": 0.77, "segregation_energy_eV": -1.32}}, {"form": "in place of Cu, 1.6 Å from the plane", "such_places_per_nm2": 9.89, "r²SCAN": {"site_without_the_guest": {"neighbours": "11 Cu at a mean 2.54 Å", "Voronoi_volume_A3": 12.2}, "guest_off_that_site_A": 0.33, "guest_to_neighbours_A": {"Cu": [2.51, 2.52, 2.62, 2.62, 2.67, 2.74, 2.74, 2.76, 2.77, 2.85, 2.88, 2.97]}, "guest_Voronoi_volume_A3": 14.3, "largest_move_of_the_host_A": 0.28, "guest_Bader_charge_e": 0.76, "segregation_energy_eV": -0.51}}, {"form": "on a site of Cu, whose atom it has pushed into a hole, 1.6 Å from the plane", "such_places_per_nm2": 9.89, "r²SCAN": {"site_without_the_guest": {"neighbours": "11 Cu at a mean 2.54 Å", "Voronoi_volume_A3": 12.2}, "guest_off_that_site_A": 0.48, "guest_to_neighbours_A": {"Cu": [2.61, 2.64, 2.7, 2.73, 2.77, 2.78, 2.79, 2.84, 2.85, 2.88, 2.99, 3.02, 3.03, 3.21]}, "guest_Voronoi_volume_A3": 15.4, "largest_move_of_the_host_but_for_the_pushed_atom_A": 1.39, "guest_Bader_charge_e": 0.77, "segregation_energy_eV": -0.45}}, {"form": "in place of Cu, 1.1 Å from the plane", "such_places_per_nm2": 9.89, "r²SCAN": {"site_without_the_guest": {"neighbours": "10 Cu at a mean 2.49 Å", "Voronoi_volume_A3": 11.9}, "guest_to_neighbours_A": {"Cu": [2.35, 2.56, 2.61, 2.61, 2.7, 2.72, 2.73, 2.73, 2.79, 2.79]}, "guest_Voronoi_volume_A3": 14.6, "largest_move_of_the_host_A": 0.33, "guest_Bader_charge_e": 0.75, "segregation_energy_eV": -0.4}}, {"form": "in place of Cu, 2.1 Å from the plane", "such_places_per_nm2": 9.89, "r²SCAN": {"site_without_the_guest": {"neighbours": "12 Cu at a mean 2.56 Å", "Voronoi_volume_A3": 11.8}, "guest_to_neighbours_A": {"Cu": [2.48, 2.54, 2.63, 2.63, 2.68, 2.69, 2.71, 2.72, 2.76, 2.77, 2.9, 2.9]}, "guest_Voronoi_volume_A3": 13.9, "largest_move_of_the_host_A": 0.27, "guest_Bader_charge_e": 0.75, "segregation_energy_eV": -0.32}}, {"form": "in place of Cu, on the plane (the tightest site)", "such_places_per_nm2": 4.95, "r²SCAN": {"site_without_the_guest": {"neighbours": "10 Cu at a mean 2.47 Å", "Voronoi_volume_A3": 11.4}, "guest_to_neighbours_A": {"Cu": [2.51, 2.51, 2.61, 2.61, 2.61, 2.61, 2.69, 2.69, 2.81, 2.81]}, "guest_Voronoi_volume_A3": 14.0, "largest_move_of_the_host_A": 0.34, "guest_Bader_charge_e": 0.74, "segregation_energy_eV": -0.18}}], "lowest_form": {"segregation_energy_eV": {"r²SCAN": -1.32, "PBEsol": -1.3, "RPBE": -1.2}, "agreement": "The methods agree on the sign. In r²SCAN, PBEsol and RPBE the boundary binds the guest. They span 0.12 eV, or 9% of the largest."}, "cohesion": {"method": "The cell is parted at the weakest cut that was found for the clean boundary (others may be as weak) by 13 Å of vacuum, with a dipole correction, and relaxed. The change in the work of separation is the guest's energy on the faces less that in its lowest form at the boundary (Rice and Wang's measure), so a positive one strengthens it and a negative one embrittles it. This is ideal brittle parting, with no plasticity, and it matters only as far as the guest gathers there. r²SCAN relaxed 4 of the potential's forms on the faces.", "lab_check": "This sort passed its lab check, of the sign of a guest's effect on cohesion in metals. Most of those measurements are loose, and the size of the change is unchecked.", "with_the_guest_in_its_lowest_form_on_or_just_under_either_face": {"form": "in place of Cu, 0.9 Å beyond the outermost plane of a face", "r²SCAN": {"site_without_the_guest": {"neighbours": "6 Cu at a mean 2.46 Å"}, "guest_off_that_site_A": 0.94, "guest_to_neighbours_A": {"Cu": [2.93, 3.01, 3.01, 3.01, 3.02, 3.23]}, "largest_move_of_the_host_A": 0.1, "guest_Bader_charge_e": 0.83, "change_in_work_function_eV": -0.84, "segregation_energy_eV": -2.78}, "change_in_work_of_separation_eV_per_guest": {"r²SCAN": -1.46, "PBEsol": -1.58, "RPBE": -1.14}, "at_this_coverage": {"r²SCAN": {"J_m2": -0.29, "percent_of_the_clean_work": -10.3}}, "agreement": "The methods agree on the sign. In r²SCAN, PBEsol and RPBE it lowers the work of separation of the boundary. They span 0.44 eV, or 28% of the largest."}, "with_the_guest_left_where_that_cut_finds_it": {"form": "in place of Cu, 0.7 Å beyond the outermost plane of a face", "r²SCAN": {"site_without_the_guest": {"neighbours": "8 Cu at a mean 2.49 Å"}, "guest_off_that_site_A": 1.27, "guest_to_neighbours_A": {"Cu": [2.83, 2.83, 3.0, 3.0, 3.36, 3.39, 3.39, 3.49]}, "largest_move_of_the_host_A": 0.14, "guest_Bader_charge_e": 0.82, "change_in_work_function_eV": -0.62, "segregation_energy_eV": -2.24}, "change_in_work_of_separation_eV_per_guest": {"r²SCAN": -0.92, "PBEsol": -1.01, "RPBE": -0.72}, "at_this_coverage": {"r²SCAN": {"J_m2": -0.18, "percent_of_the_clean_work": -6.5}}, "agreement": "The methods agree on the sign. In r²SCAN, PBEsol and RPBE it lowers the work of this parting, which isn't the easiest. They span 0.29 eV, or 29% of the largest."}}, "structure": {"about": "The lowest form at the boundary, relaxed in r²SCAN, in Å, from the guest outwards. The boundary is normal to z.", "cell": [[7.151, 5.654, 0.0], [-7.151, 5.654, 0.0], [0.0, 0.0, 23.268]], "atoms": "Na 0.00 0.00 0.00; Cu 1.91 1.54 -1.17; Cu 1.90 1.54 1.18; Cu -1.91 1.53 -1.18; Cu -1.91 1.54 1.18; Cu -1.83 -2.03 0.00; Cu 1.83 -2.03 0.00; Cu 1.81 -0.74 2.13; Cu 1.81 -0.74 -2.13; Cu -1.81 -0.74 2.13; Cu -1.81 -0.74 -2.13; Cu 0.00 0.95 -2.73; Cu 0.00 0.95 2.73; Cu 0.00 -2.50 1.57; Cu 0.00 -2.50 -1.58; Cu 3.52 -0.12 0.00; Cu -3.52 -0.12 0.00; Cu 0.00 3.17 -1.53; Cu 0.00 3.18 1.53; Cu 0.00 -1.32 3.81; Cu 0.00 -1.31 -3.81; Cu -1.83 3.73 0.00; Cu 1.83 3.73 0.00; Cu 3.55 -2.42 1.62; Cu -3.55 -2.42 1.62; Cu 3.55 -2.42 -1.62; Cu -3.55 -2.42 -1.62; Cu 1.79 2.65 -3.32; Cu -1.79 2.65 -3.32; Cu 1.79 2.65 3.32; Cu -1.79 2.65 3.32; Cu 3.60 0.90 2.75; Cu 3.60 0.90 -2.76; Cu -3.60 0.90 2.76; Cu -3.60 0.90 -2.76; Cu -1.80 -4.22 -1.15; Cu -1.80 -4.21 1.15; Cu 1.80 -4.21 1.15; Cu 1.80 -4.22 -1.15; Cu 1.78 0.36 4.41; Cu 1.78 0.37 -4.41; Cu -1.79 0.37 -4.41; Cu -1.79 0.36 4.41; Cu 1.78 -3.01 -3.30; Cu 1.78 -3.01 3.30; Cu -1.78 -3.01 -3.30; Cu -1.78 -3.01 3.30; Cu 0.00 2.06 -5.00; Cu 0.00 2.06 5.01; Cu 3.58 -1.33 -3.87; Cu 3.58 -1.33 3.87; Cu -3.58 -1.33 3.87; Cu -3.58 -1.33 -3.87; Cu 0.00 -4.76 2.72; Cu 0.00 -4.76 -2.72; Cu 0.00 5.53 0.00; Cu 0.00 4.31 -3.84; Cu 0.00 4.31 3.84; Cu 5.37 -0.77 2.12; Cu 5.37 -0.77 -2.12; Cu -5.38 -0.77 2.12; Cu -5.38 -0.77 -2.12; Cu 0.00 -0.21 6.10; Cu 0.00 -0.21 -6.10; Cu 1.78 -1.89 -5.55; Cu 1.78 -1.89 5.55; Cu -1.78 -1.89 -5.55; Cu -1.78 -1.89 5.55; Cu 0.00 -3.59 -4.98; Cu 0.00 -3.59 4.98; Cu 3.58 2.06 -4.99; Cu 3.58 2.06 4.99; Cu -3.58 2.06 4.99; Cu -3.59 2.06 -4.99; Cu 1.78 3.76 -5.56; Cu -1.79 3.76 -5.56; Cu 1.78 3.76 5.57; Cu -1.79 3.76 5.57; Cu 5.37 0.36 -4.42; Cu 5.38 0.36 4.42; Cu -5.38 0.36 4.42; Cu -5.38 0.36 -4.42; Cu 1.79 1.49 -6.67; Cu 1.79 1.49 6.68; Cu -1.79 1.49 -6.67; Cu -1.79 1.49 6.68; Cu 3.57 -0.20 6.11; Cu 3.57 -0.20 -6.11; Cu -3.58 -0.20 6.11; Cu -3.58 -0.20 -6.11; Cu 0.00 -2.46 -7.25; Cu 0.00 -2.46 7.25; Cu 0.00 3.19 -7.26; Cu 0.00 3.19 7.26; Cu 1.78 -0.77 -7.81; Cu 1.78 -0.77 7.81; Cu -1.79 -0.77 -7.81; Cu -1.79 -0.77 7.81; Cu 1.78 -4.16 -6.67; Cu 1.78 -4.16 6.67; Cu -1.79 -4.16 -6.67; Cu -1.79 -4.16 6.67; Cu 0.00 5.45 6.11; Cu 0.00 5.45 -6.11; Cu -0.01 0.91 -8.35; Cu 0.00 0.91 8.35; Cu 3.57 -2.46 -7.25; Cu 3.57 -2.46 7.25; Cu -3.58 -2.46 -7.25; Cu -3.58 -2.46 7.25; Cu 3.57 0.91 -8.35; Cu 3.57 0.91 8.35; Cu -3.58 0.91 8.35; Cu -3.58 0.91 -8.35; Cu 1.79 2.65 -8.93; Cu 1.78 2.65 8.94; Cu -1.79 2.65 -8.93; Cu -1.79 2.65 8.94; Cu 5.36 -0.77 -7.82; Cu 5.36 -0.77 7.82; Cu -5.37 -0.77 -7.81; Cu -5.37 -0.77 7.82; Cu 1.78 -3.00 -8.93; Cu -1.79 -3.00 -8.93; Cu 1.78 -3.00 8.94; Cu -1.79 -3.00 8.94; Cu 0.00 -4.75 -8.35; Cu 0.00 -4.75 8.35; Cu -0.01 -1.34 -9.54; Cu 0.00 -1.34 9.54; Cu 1.78 0.36 -10.07; Cu 1.78 0.36 10.07; Cu -1.79 0.36 -10.07; Cu -1.79 0.36 10.07; Cu 3.57 -1.34 -9.54; Cu 3.57 -1.34 9.54; Cu -3.58 -1.34 -9.54; Cu -3.58 -1.34 9.54; Cu 0.00 4.31 -9.54; Cu 0.00 4.31 9.54; Cu -0.01 2.08 -10.49; Cu -0.01 2.08 10.49; Cu 0.00 -3.57 -10.49; Cu 0.00 -3.57 10.49; Cu 3.57 2.08 -10.49; Cu 3.57 2.08 10.49; Cu -3.58 2.08 -10.49; Cu -3.58 2.08 10.49; Cu 5.36 0.36 -10.07; Cu 5.36 0.36 10.07; Cu -5.37 0.36 -10.07; Cu -5.37 0.36 10.07; Cu -0.01 -0.15 -11.63; Cu 1.78 -1.99 -11.63; Cu -1.79 -1.99 -11.63; Cu 3.57 -0.15 -11.63; Cu -3.58 -0.15 -11.63; Cu 1.78 3.67 -11.63; Cu -1.79 3.67 -11.63; Cu 0.00 5.50 -11.63"}, "run_times": ["relaxations with the learned potential PET-MAD, which propose the guest's sites, 3 runs (108 to 160 atoms): 141 to 464 s each on 16 vCPUs (AMD EPYC, Intel Xeon).", "r²SCAN relaxation, 14 runs (108 to 161 atoms): 95 to 987 s each on 8 vCPUs (AMD EPYC, Intel Xeon).", "r²SCAN single point, with a search for lower electronic states, in the DFT code, 2 runs (108 atoms): 354 to 890 s each on 16 vCPUs (AMD EPYC, Intel Xeon Platinum 8488C).", "PBEsol stresses of the perfect crystal, for its lattice, in the DFT code (1 atoms): 4 s on 16 vCPUs (AMD EPYC).", "PBEsol single point, with a search for lower electronic states, in the DFT code, 2 runs (108 atoms): 319 to 418 s each on 8 vCPUs (AMD EPYC).", "RPBE stresses of the perfect crystal, for its lattice, in the DFT code (1 atoms): 5 s on 16 vCPUs (AMD EPYC).", "RPBE single point, with a search for lower electronic states, in the DFT code, 2 runs (108 atoms): 466 to 1,382 s each on 8 vCPUs (AMD EPYC, Intel Xeon).", "r²SCAN single point, with a search for lower electronic states, in the DFT code, 2 runs (160 atoms): 67 to 87 s each on one H200.", "r²SCAN single point, with a search for lower electronic states, in the DFT code, 9 runs (160 to 161 atoms): 59 to 79 s each on one H100.", "PBEsol single point, with a search for lower electronic states, in the DFT code, 4 runs (160 atoms): 26 to 36 s each on one H100.", "RPBE single point, with a search for lower electronic states, in the DFT code, 3 runs (160 atoms): 30 to 45 s each on one H100.", "RPBE single point, with a search for lower electronic states, in the DFT code (160 atoms): 26 s on one H200.", "r²SCAN relaxation (160 atoms): 147 s on 16 vCPUs (AMD EPYC).", "r²SCAN relaxation, 5 runs (160 to 161 atoms): 11 to 16 s each on one H100.", "PBEsol single point, with a search for lower electronic states, in the DFT code (160 atoms): 970 s on 16 vCPUs (AMD EPYC).", "RPBE single point, with a search for lower electronic states, in the DFT code (160 atoms): 917 s on 16 vCPUs (AMD EPYC)."]}